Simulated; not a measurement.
{"material": "P6₃/mmc Li₃As(0001) on Fm-3m ZrO₂(111)", "family": "junctions of semiconductors and insulators", "design": {"substrate": "ZrO2 Fm-3m", "film": "Li3As", "fit": 1}, "method": "One abrupt interface between two stoichiometric slabs in vacuum, at 0 K, with the film strained to the substrate. Indices are on the axes of each space group's standard setting. Each crystal was relaxed beforehand in r²SCAN+rVV10 in VASP. The learned potential PET-MAD ranked its faces and endings, and with D3 chose the arrangement, and but for magnetic metals and some other magnets set the film's thinning and inner displacements and each slab's far face, which DFT holds as they are. r²SCAN+rVV10 in our DFT code (PAW, 480 eV, dipole correction) relaxed up to 6 Å on each side of the interface, and the same atoms of each slab alone, for up to three pairs of endings. The values are those of the pair with the highest work of separation less the cost of its two cuts, which is the potential's less what the bare slabs gain in DFT. Band edges are those of the unstrained bulk crystals in HSE06, plus any spin–orbit shift from r²SCAN in VASP, lined up by the atoms' potentials in each slab's middle, and followed to the interface along any field there.", "check_against_measurements": {"summary": "The valence offsets were compared with published measurements on 103 pairs, whatever face was measured, and the conduction offsets on 40, many of them derived from measured gaps. They were 0.91 and 0.93 eV off (root mean square). Half of the valence offsets were within 0.38 eV, but 19 missed by over 1 eV, and the worst by 3.9 eV. Sorted afterwards, those with a face that is said to be made neutral by a partly filled plane, or with a warning of a field, did no better than predicting no change, and those with a gap of over 6 eV were about 1.2 eV off. The work and the dipole are unchecked. About a fifth of the library was added after this comparison: most of its magnets, ordered alloys and semimetals, every crystal of over 24 atoms, and those with Pr, Nd or a noble gas.", "properties": {"valence offset": {"bar": "missed, with a mean error in a change of 0.92 eV, against a bar of 0.35 and 1.76 for predicting no change", "least_change_taken_as_resolved": "0.95 eV"}, "conduction offset": {"bar": "missed, with a mean error in a change of 0.70 eV, against a bar of 0.35 and 1.42 for predicting no change", "least_change_taken_as_resolved": "0.95 eV"}}}, "known_limit": "Our DFT code often warns that a k-mesh, which is shifted off Γ, lacks the crystal's symmetry. For 107 bulk crystals with that warning, the HSE06 gaps were within 0.1 eV of VASP's. Its effect on the slabs is untested.", "warnings": ["Nothing tests how far the two crystals would react in time, or whether this interface could be grown. Other faces, endings or oxygen contents can give very different values."], "caution": "Some of these results are doubtful; see the notes after them.", "substrate": {"formula": "ZrO2", "space_group": "Fm-3m", "lattice_lengths_A": [5.081, 5.081, 5.081], "face": "(111)", "cells_in_the_ending": 1, "outer_planes_before_relaxing": "O, Zr at 0.7 Å, O at 1.5 Å, O at 2.9 Å", "on_the_relaxed_bare_face": "each element's outermost atom lies at a depth of 0.0 Å for O and 0.8 Å for Zr", "hse06_gap_eV": 5.0, "r2scan_rvv10_gap_without_spin_orbit_coupling_eV": 3.89, "spin_orbit_coupling_included": true, "bare_ionisation_energy_eV": 7.88, "bare_electron_affinity_eV": 2.89}, "film": {"formula": "Li3As", "space_group": "P6_3/mmc", "lattice_lengths_A": [4.345, 4.345, 7.748], "face": "(0001)", "cells_in_the_ending": 1, "outer_planes_before_relaxing": "Li, LiAs at 1.3 Å, Li at 2.6 Å", "on_the_relaxed_bare_face": "each element's outermost atom lies at a depth of 0.0 Å for Li and 1.2 Å for As", "note": "The lattice lengths are the unstrained crystal's, and the bare levels the strained film's.", "hse06_gap_eV": 1.08, "r2scan_rvv10_gap_without_spin_orbit_coupling_eV": 0.99, "spin_orbit_coupling_included": true, "bare_ionisation_energy_eV": 2.89, "bare_electron_affinity_eV": 1.81}, "fit": "3 cells of Li₃As(0001) on 4 of ZrO₂(111), with [01-10] along [10-1], in 44.7 Å² and 156 atoms; the film is strained by −4.5% and −4.5% in the plane and −0.6% along its normal", "values": {"valence_offset_eV": 4.52, "conduction_offset_eV": 0.6, "work_of_separation_J_per_m2": 0.61, "shortest_distance_across_A": 2.01, "interface_dipole_eV": -0.47, "alignment": "staggered (type II), with the lower conduction edge in ZrO₂ and the higher valence edge in Li₃As"}, "standard_errors": {"valence_offset_eV": 0.2, "conduction_offset_eV": 0.2, "interface_dipole_eV": 0.2}, "definitions": {"valence_offset_eV": "The film's valence edge less the substrate's.", "conduction_offset_eV": "The film's conduction edge less the substrate's.", "work_of_separation_J_per_m2": "The energy to part the interface into two relaxed slabs, with the film still strained.", "shortest_distance_across_A": "The shortest distance between an atom of the substrate and one of the film.", "interface_dipole_eV": "How far joining raises the film's levels against the substrate's, from where a common vacuum level puts them.", "standard_errors": "Rough allowances for tied endings, a field in a slab, charge in r²SCAN's bands or a semimetal's gap on the k-mesh. They aren't statistical, and leave out the method's own error."}, "search": ["the learned potential PET-MAD, with D3's dispersion, relaxed 32 placings, and has a work of separation of 1.03 J/m² for this one", "ZrO₂ ends, before relaxing and in one cell of its face, in O, Zr at 0.7 Å, O at 1.5 Å, O at 2.9 Å", "Li₃As ends, before relaxing and in one cell of its face, in Li, LiAs at 1.3 Å, Li at 2.6 Å"], "other_endings": [], "bonding": "shortest distance across 2.01 Å (Li–O, the film's atom first); contacts within 1.17 times their covalent radii and 0.7 Å of both atoms' shortest: Li–O 8.9 per nm² at 2.01–2.03 Å", "structure": {"cell_A": [[7.185, 0.0, 0.0], [-3.593, 6.223, 0.0], [0.0, 0.0, 56.0]], "symbols": "O Zr O O Zr O O Zr O O Zr O O Zr O O Zr O O Zr O O Zr O O Zr O O Zr O O Zr O O Zr O O Zr O O Zr O O Zr O O Zr O O Zr O O Zr O O Zr O O Zr O O Zr O O Zr O O Zr O O Zr O O Zr O O Zr O O Zr O O Zr O Li Li As Li Li Li As Li Li Li As Li Li Li As Li Li Li As Li Li Li As Li Li Li As Li Li Li As Li Li Li As Li Li Li As Li Li Li As Li Li Li As Li Li Li As Li Li Li As Li Li Li As Li Li Li As Li Li Li As Li Li Li As Li", "substrate_atoms": 84, "positions_from_the_learned_potential_A": [[0.0, 2.07, 6.63], [3.59, 6.21, 7.42], [1.8, 1.04, 8.16], [3.59, 6.22, 9.57], [1.79, 1.03, 10.31], [0.0, 2.07, 11.04], [1.8, 1.04, 12.51], [0.0, 2.07, 13.25], [-0.0, 0.0, 13.98], [0.0, 2.07, 15.45], [-0.0, 0.0, 16.18], [1.8, 1.04, 16.91], [-0.0, 0.0, 18.38], [1.8, 1.04, 19.11], [0.0, 2.07, 19.85], [1.82, 1.02, 21.34], [-0.0, 2.07, 22.01], [-0.01, 0.06, 22.8], [-0.0, 2.08, 24.34], [3.57, 6.21, 24.91], [1.93, 1.1, 25.77], [-1.79, 5.19, 6.63], [5.39, 3.1, 7.42], [0.0, 4.15, 8.16], [5.39, 3.11, 9.57], [-0.0, 4.15, 10.31], [-1.8, 5.18, 11.04], [-0.0, 4.15, 12.51], [-1.8, 5.19, 13.25], [5.39, 3.11, 13.98], [-1.8, 5.19, 15.45], [-1.8, 3.11, 16.18], [-0.0, 4.15, 16.91], [-1.8, 3.11, 18.38], [-0.0, 4.15, 19.11], [-1.8, 5.19, 19.85], [0.0, 4.18, 21.34], [-1.79, 5.19, 22.0], [-1.74, 3.1, 22.8], [-1.86, 5.18, 24.21], [-1.81, 3.14, 24.91], [-0.12, 4.24, 25.77], [3.6, 2.07, 6.63], [-0.0, 6.21, 7.42], [5.39, 1.04, 8.16], [0.0, 6.22, 9.57], [5.38, 1.03, 10.31], [3.59, 2.07, 11.04], [5.39, 1.04, 12.51], [3.59, 2.07, 13.25], [3.59, 0.0, 13.98], [3.59, 2.07, 15.45], [3.59, 0.0, 16.18], [5.39, 1.04, 16.91], [3.59, 0.0, 18.38], [5.39, 1.04, 19.11], [3.59, 2.07, 19.85], [5.37, 1.03, 21.34], [3.59, 2.07, 22.0], [3.59, 0.0, 22.83], [3.62, 2.14, 24.21], [3.59, 0.01, 24.91], [5.37, 0.89, 25.77], [1.8, 5.19, 6.63], [1.79, 3.1, 7.42], [3.59, 4.15, 8.16], [1.8, 3.11, 9.57], [3.59, 4.15, 10.31], [1.8, 5.18, 11.04], [3.59, 4.15, 12.51], [1.8, 5.19, 13.25], [1.8, 3.11, 13.98], [1.8, 5.19, 15.45], [1.8, 3.11, 16.18], [3.59, 4.15, 16.91], [1.8, 3.11, 18.38], [3.59, 4.15, 19.11], [1.8, 5.19, 19.85], [3.59, 4.15, 21.38], [1.79, 5.19, 22.0], [1.76, 3.07, 22.8], [1.84, 5.14, 24.21], [1.81, 3.11, 24.91], [3.6, 4.15, 25.84], [4.79, 2.09, 49.37], [0.0, 2.09, 48.09], [5.99, 0.01, 48.21], [4.79, 2.09, 46.89], [5.99, 0.01, 45.6], [0.0, 2.09, 44.33], [4.79, 2.09, 44.33], [5.99, 0.01, 43.06], [4.79, 2.09, 41.74], [0.0, 2.09, 40.47], [5.99, 0.01, 40.48], [4.79, 2.09, 39.21], [5.99, 0.01, 37.89], [0.0, 2.09, 36.62], [4.79, 2.09, 36.62], [5.99, 0.01, 35.36], [4.79, 2.09, 34.04], [0.0, 2.09, 32.77], [5.99, 0.01, 32.77], [4.82, 2.04, 31.49], [2.55, 6.03, 30.13], [0.0, 2.08, 29.05], [4.74, 2.14, 28.94], [5.57, 0.26, 27.61], [1.2, 4.16, 49.37], [3.59, 4.16, 48.09], [2.39, 2.08, 48.21], [1.2, 4.16, 46.89], [2.39, 2.09, 45.6], [3.59, 4.16, 44.33], [1.2, 4.16, 44.33], [2.4, 2.09, 43.06], [1.2, 4.16, 41.74], [3.59, 4.16, 40.47], [2.4, 2.09, 40.48], [1.2, 4.16, 39.21], [2.4, 2.09, 37.89], [3.59, 4.16, 36.62], [1.2, 4.16, 36.62], [2.4, 2.09, 35.36], [1.2, 4.16, 34.04], [3.59, 4.16, 32.77], [2.4, 2.09, 32.77], [1.14, 4.16, 31.49], [2.5, 2.33, 30.13], [3.6, 4.15, 27.86], [1.28, 4.16, 28.93], [2.38, 1.59, 27.61], [1.2, 0.01, 49.37], [3.59, 0.01, 48.09], [-1.2, 4.16, 48.21], [1.2, 0.01, 46.89], [-1.2, 4.16, 45.6], [3.59, 0.02, 44.33], [1.2, 0.02, 44.33], [-1.2, 4.16, 43.06], [1.2, 0.01, 41.74], [3.59, 0.01, 40.47], [-1.2, 4.16, 40.48], [1.2, 0.01, 39.21], [-1.2, 4.16, 37.89], [3.59, 0.02, 36.62], [1.2, 0.02, 36.62], [-1.2, 4.16, 35.36], [1.2, 0.01, 34.04], [3.59, 0.01, 32.77], [-1.2, 4.16, 32.77], [1.22, 0.06, 31.49], [-1.45, 4.12, 30.13], [3.59, 0.01, 29.43], [-2.42, 6.15, 28.93], [-0.76, 4.39, 27.61]], "relaxed_positions_A": [[0.0, 2.07, 6.63], [3.59, 6.21, 7.42], [1.8, 1.04, 8.16], [3.59, 6.22, 9.57], [1.79, 1.03, 10.31], [0.0, 2.07, 11.04], [1.8, 1.04, 12.51], [0.0, 2.07, 13.25], [0.0, 0.0, 13.98], [0.0, 2.07, 15.45], [0.0, 0.0, 16.18], [1.8, 1.04, 16.91], [0.0, 0.0, 18.38], [1.8, 1.04, 19.11], [0.0, 2.07, 19.85], [1.83, 1.01, 21.31], [-0.0, 2.07, 22.06], [-0.01, 0.07, 22.79], [-0.0, 2.07, 24.35], [3.58, 6.2, 24.95], [1.95, 1.09, 25.74], [-1.79, 5.19, 6.63], [5.39, 3.1, 7.42], [0.0, 4.15, 8.16], [5.39, 3.11, 9.57], [-0.0, 4.15, 10.31], [-1.8, 5.18, 11.04], [0.0, 4.15, 12.51], [-1.8, 5.19, 13.25], [5.39, 3.11, 13.98], [-1.8, 5.19, 15.45], [-1.8, 3.11, 16.18], [0.0, 4.15, 16.91], [-1.8, 3.11, 18.38], [0.0, 4.15, 19.11], [-1.8, 5.19, 19.85], [0.0, 4.19, 21.31], [-1.79, 5.19, 22.04], [-1.73, 3.09, 22.79], [-1.9, 5.16, 24.19], [-1.81, 3.14, 24.95], [-0.12, 4.26, 25.74], [3.6, 2.07, 6.63], [-0.0, 6.21, 7.42], [5.39, 1.04, 8.16], [0.0, 6.22, 9.57], [5.38, 1.03, 10.31], [3.59, 2.07, 11.04], [5.39, 1.04, 12.51], [3.59, 2.07, 13.25], [3.59, 0.0, 13.98], [3.59, 2.07, 15.45], [3.59, 0.0, 16.18], [5.39, 1.04, 16.91], [3.59, 0.0, 18.38], [5.39, 1.04, 19.11], [3.59, 2.07, 19.85], [5.35, 1.02, 21.32], [3.59, 2.07, 22.04], [3.59, 0.0, 22.87], [3.62, 2.17, 24.19], [3.59, 0.0, 24.97], [5.36, 0.88, 25.74], [1.8, 5.19, 6.63], [1.79, 3.1, 7.42], [3.59, 4.15, 8.16], [1.8, 3.11, 9.57], [3.59, 4.15, 10.31], [1.8, 5.18, 11.04], [3.59, 4.15, 12.51], [1.8, 5.19, 13.25], [1.8, 3.11, 13.98], [1.8, 5.19, 15.45], [1.8, 3.11, 16.18], [3.59, 4.15, 16.91], [1.8, 3.11, 18.38], [3.59, 4.15, 19.11], [1.8, 5.19, 19.85], [3.59, 4.15, 21.37], [1.79, 5.19, 22.04], [1.74, 3.06, 22.79], [1.87, 5.11, 24.19], [1.82, 3.12, 24.95], [3.59, 4.15, 25.84], [4.79, 2.08, 49.34], [-0.0, 2.08, 48.05], [5.99, 0.0, 48.17], [4.79, 2.08, 46.85], [5.99, 0.01, 45.56], [-0.0, 2.08, 44.29], [4.79, 2.08, 44.29], [5.99, 0.01, 43.03], [4.79, 2.08, 41.71], [0.0, 2.08, 40.44], [5.99, 0.01, 40.44], [4.79, 2.08, 39.17], [5.99, 0.01, 37.86], [-0.0, 2.08, 36.59], [4.79, 2.08, 36.59], [5.99, 0.01, 35.32], [4.79, 2.08, 34.01], [0.0, 2.08, 32.74], [5.99, 0.01, 32.74], [4.84, 2.01, 31.46], [2.57, 5.97, 30.11], [-0.0, 2.07, 29.04], [4.75, 2.14, 28.85], [5.66, 0.25, 27.63], [1.2, 4.15, 49.34], [3.59, 4.15, 48.05], [2.39, 2.08, 48.17], [1.2, 4.15, 46.85], [2.39, 2.08, 45.56], [3.59, 4.16, 44.29], [1.2, 4.16, 44.29], [2.39, 2.08, 43.03], [1.2, 4.16, 41.71], [3.59, 4.16, 40.44], [2.39, 2.08, 40.44], [1.2, 4.16, 39.17], [2.39, 2.08, 37.86], [3.59, 4.16, 36.59], [1.2, 4.16, 36.59], [2.39, 2.08, 35.32], [1.2, 4.16, 34.01], [3.59, 4.16, 32.74], [2.39, 2.08, 32.74], [1.12, 4.15, 31.46], [2.54, 2.38, 30.11], [3.59, 4.14, 27.87], [1.27, 4.15, 28.84], [2.35, 1.67, 27.63], [1.2, 0.01, 49.34], [3.59, 0.01, 48.05], [-1.2, 4.15, 48.17], [1.2, 0.01, 46.85], [-1.2, 4.16, 45.56], [3.59, 0.01, 44.29], [1.2, 0.01, 44.29], [-1.2, 4.16, 43.03], [1.2, 0.01, 41.71], [3.59, 0.01, 40.44], [-1.2, 4.15, 40.44], [1.2, 0.01, 39.17], [-1.2, 4.16, 37.86], [3.59, 0.01, 36.59], [1.2, 0.01, 36.59], [-1.2, 4.16, 35.32], [1.2, 0.01, 34.01], [3.59, 0.01, 32.74], [-1.2, 4.15, 32.74], [1.23, 0.08, 31.46], [-1.51, 4.13, 30.11], [3.59, -0.0, 29.32], [-2.44, 6.15, 28.83], [-0.82, 4.32, 27.63]], "largest_force_eV_per_A": 0.067}, "notes_on_the_results": {"warnings": ["In r²SCAN's narrower gaps the two crystals' bands overlap, so charge that passes between them may make the offsets too small."]}, "run_times": ["structure search with the learned potential PET-MAD and D3 (156 atoms): 302 s on 16 vCPUs (AMD EPYC).", "r²SCAN+rVV10 potentials and edges of a bulk crystal in our DFT code, 2 runs (3 to 8 atoms): 3 to 4 s each on 16 vCPUs (AMD EPYC).", "HSE06 band edges of a bulk crystal in our DFT code, 2 runs (3 to 8 atoms): 6 to 7 s each on 16 vCPUs (AMD EPYC, Intel Xeon).", "r²SCAN+rVV10 relaxation of a slab in our DFT code, 3 runs (72 to 156 atoms): 100 to 888 s each on 16 vCPUs (AMD EPYC, Intel Xeon).", "r²SCAN+rVV10 single point of a slab in our DFT code, 3 runs (72 to 156 atoms): 43 to 297 s each on 16 vCPUs (AMD EPYC, Intel Xeon)."]}